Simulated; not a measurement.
{"formula": "PtAuF6", "space_group": "P-1", "property": "surface energy and band edges", "of": {"face": "(1 0 -1)", "termination": "F, with F at 0.73 Å beneath it as cut"}, "method": {"name": "r²SCAN on a slab, with HSE06 for the band edges that are marked so", "program": "dft"}, "notes": ["The cut isn't flat, but goes round some atoms.", "The cut breaks 3.5 Au–F (2.12 Å) bonds per nm², besides 3.5 Au–F (2.65 Å) contacts, for the two new faces together.", "The slab is bare and stoichiometric. A learned potential (PET-OMat) chose its cut and starting positions, from which r²SCAN relaxed it, with its middle held.", "The values leave out spin–orbit coupling.", "The remaining notes are on the crystal's structure and ground state.", "r²SCAN can choose the wrong magnetic order, or give one to a crystal that really has none."], "caution": "Some of these results are doubtful; see the notes after them.", "structure": {"cell": {"a": 5.011, "b": 5.07, "c": 10.28, "alpha": 79.25, "beta": 79.75, "gamma": 61.1}, "sites": [["Pt", "2i", 0.163, 0.3064, 0.2494], ["Au", "1a", 0, 0, 0], ["Au", "1h", 0.5, 0.5, 0.5], ["F", "2i", 0.1183, 0.6509, 0.8711], ["F", "2i", 0.105, 0.9856, 0.358], ["F", "2i", 0.1724, 0.4081, 0.6345], ["F", "2i", 0.2374, 0.6353, 0.1404], ["F", "2i", 0.4581, 0.2441, 0.3679], ["F", "2i", 0.5139, 0.9655, 0.8637]], "relaxed_in": "r²SCAN", "starting_structure": "a guess, made by putting other elements into another crystal's structure, and relaxing or resizing it with learned potentials", "slab": {"atoms": 80, "thickness_A": 19.3, "surface_cell": {"a": 5.07, "b": 11.44, "gamma": 93.7}}}, "values": {"surface_energy_J_per_m2": null, "ionisation_energy_eV": null, "electron_affinity_eV": null}, "ground_state": {"method": "r²SCAN", "program": "dft", "energy_above_hull_meV_per_atom": 0, "magnetic_order": "ferromagnetic", "kind_of_order_is_decided_in_this_method": false}, "notes_on_the_results": {"notes": ["The slab, or the cell that it's set against, may not have kept the crystal's state of spins and orbitals, since the slab has under a quarter of that cell's gap. So its figures are unreliable, and none is given as a value.", "The remaining notes are on the crystal's structure and ground state.", "The magnetic order is undecided, since the lowest states are too close to rank with confidence.", "The gap depends on the order: in r²SCAN and on the same k-points, another state, with opposed spins and no net moment, has a gap that is 0.06 eV wider.", "Without a U, the gap in r²SCAN of a compound with moments on an open d shell can be several times too narrow."], "on_the_method": {"known_error": "None applies, since it gives no value."}}, "run_times": {"this_property": ["The learned potential PET-OMat, first guess at the structure, which DFT may not use (16 atoms): 13 s on 4 vCPUs (Intel Xeon).", "The learned potential PET-OMat, screening and relaxations of candidate slabs, 4 runs: from 2.0 min (at most 96 atoms, 1 face) to 15 min (at most 96 atoms, 15 faces) on 16 vCPUs (AMD EPYC), summing to 25 min.", "r²SCAN relaxation in a fixed cell, 7 runs (spin-polarised, cell with vacuum): from 2.0 min (48 atoms, 10 k-points, 5 steps) to 23 min (160 atoms, 16 k-points, 5 steps) on 16 vCPUs (Intel Xeon), summing to 64 min.", "r²SCAN single point, 11 runs (spin-polarised): from 23 s (16 atoms, 162 k-points) to 12 min (96 atoms, 36 k-points, cell with vacuum) on 16 vCPUs (Intel Xeon), summing to 38 min.", "r²SCAN single point (160 atoms, 36 k-points, spin-polarised, cell with vacuum): 20 min on 32 vCPUs (Intel Xeon).", "HSE06 single point with band energies (16 atoms, 32 k-points, bands at 5 k-points, spin-polarised): 57 s on 16 vCPUs (Intel Xeon).", "r²SCAN single point with band energies (16 atoms, 32 k-points, bands at 1 k-point, spin-polarised): 17 s on 4 vCPUs (Intel Xeon).", "r²SCAN single point with band energies, 3 runs (spin-polarised): from 15 s (16 atoms, 96 k-points, bands at 1 k-point) to 10 min (160 atoms, 9 k-points, bands at 14 k-points, cell with vacuum) on 16 vCPUs (Intel Xeon), summing to 18 min.", "HSE06 single point, 3 runs (spin-polarised, cell with vacuum): from 9.1 min (48 atoms, 8 k-points) to 23 min (96 atoms, 4 k-points) on 16 vCPUs (Intel Xeon), summing to 46 min.", "Together these used 62 vCPU-hours.", "These runs were for 3 cuts of its faces together."]}}